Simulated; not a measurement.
{"formula": "EuPdPt", "space_group": "Imma", "property": "magnetic ground state among collinear orders", "method": {"name": "r²SCAN", "program": "dft", "known_error": "On compounds whose moments are Eu's in our tests, it told rightly whether a magnet has a net moment or is an antiferromagnet in 40 of 65, gave a net moment to 25 of the 51 antiferromagnets, and gave moments to all 6 that have no magnetic order. Its competing phases and elements may have used any of our builds. Put on one zero, their energies agreed within 0.13 meV per atom in nine of ten, but about one magnetic run in fifty ended in another state."}, "notes": ["The moments are spins alone, and a site's is that within a sphere whose radius is about 0.4 of its atom's shortest bond.", "The values with spin–orbit coupling rest on a further run, with no atom moved and the spins started along c. All the others leave it out.", "The polarisation is averaged over about 0.1 eV.", "Eu's filled 4f levels lie too high, and can add states of one spin at the Fermi level, so the polarisation may be far too large.", "r²SCAN puts Eu's filled 4f levels too high, which narrows the gap of a compound of divalent Eu or closes it, and its volume can be 5% too small.", "r²SCAN can choose the wrong magnetic order in a metal."], "caution": "Some of these results are doubtful; see the notes after them.", "values": {"magnetic_order": "ferromagnetic", "kind_of_order_is_decided_in_this_method": true, "net_moment_μB_per_formula_unit": 7.03, "magnetisation_T": 1.41, "site_moments_μB": {"Eu": 6.84, "Pd": -0.05, "Pt": -0.07}, "spin_polarisation_at_fermi_level_percent": 56, "with_spin_orbit": {"sizes_of_spin_moments_μB": {"Eu": 6.79}, "net_spin_moment_μB_per_formula_unit": 7.0}, "without_it_on_the_same_k_points": {"sizes_of_spin_moments_μB": {"Eu": 6.84}, "net_spin_moment_μB_per_formula_unit": 7.05}, "list_of_orders": [{"order": "parallel spins", "energy_meV_per_magnetic_atom": 0}, {"order": "spins opposed in none of the Eu–Eu pairs at 3.34 Å, half at 3.37 Å and none at 6.46 Å", "energy_meV_per_magnetic_atom": 31}, {"order": "spins opposed in half of the Eu–Eu pairs at 3.34 Å, none at 3.37 Å and half at 6.46 Å", "energy_meV_per_magnetic_atom": 31}, {"order": "spins opposed in none of the Eu–Eu pairs at 3.34 Å, half at 3.37 Å and all at 6.46 Å", "energy_meV_per_magnetic_atom": 34}, {"order": "spins opposed in all of the Eu–Eu pairs at 3.34 Å, none at 3.37 Å and all at 6.46 Å", "energy_meV_per_magnetic_atom": 40}]}, "structure": {"cell": {"a": 5.482, "b": 5.468, "c": 7.763}, "sites": [["Eu", "4e", 0, 0.25, 0.6267], ["Pd", "4c", 0.25, 0.25, 0.25], ["Pt", "4a", 0, 0, 0]], "relaxed_in": "r²SCAN", "starting_structure": "a guess, made by putting other elements into another crystal's structure, and relaxing or resizing it with learned potentials"}, "ground_state": {"method": "r²SCAN", "program": "dft", "energy_above_hull_meV_per_atom": 0}, "notes_on_the_results": {"notes": ["By their coarse meshes of k-points, the list's energies can be several meV off.", "This is the lowest state found from 11 collinear starts. The list's distances and energies, per Eu, are from rougher runs with fewer k-points, on the structure relaxed from parallel spins. With the two compared states relaxed and with the full k-points, the best other state of short period (spins opposed in none of the pairs at 3.34 Å, half at 3.37 Å and all at 6.46 Å) lies 33 meV per Eu higher. An order that turns over less often, as with two layers up and two down, or unevenly, as with one spin in four, lies closer to parallel spins, at +31 meV per Eu in the rougher runs, but isn't counted as the best other state. The list leaves out further states, from +41 up.", "Spin–orbit coupling takes the ground state's density of states at the Fermi level from 0.85 to 1.20 per eV per atom. So large a change may come from a sharp peak, and is then unreliable."]}}